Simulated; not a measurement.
{"property": "local vibrational modes of a defect", "host": "diamond", "formula": "C", "defect": "Al on a site of C paired with N on a site of C", "symbol": "Al_C–N_C", "charge": "-1", "space_group_of_the_host": "Fd-3m", "series": ["Local modes of N on a site of C paired with another defect, in diamond", "Local modes of Al_C–N_C in diamond, by charge", "Local modes of Al_C–N_C(-1) across hosts"], "method": "Every value is calculated by DFT, and not measured, in the plane-wave PAW program VASP 6.6.1, and is in the meta-GGA r²SCAN unless it's under another method's name. The cell has 96 sites, on the lattice of r²SCAN in our DFT code, with one mean-value k-point, a cutoff of 500 eV and the PAW files Al, C_GW_new and N_GW_new. Its charge has a uniform background, and its forces no correction for that. Each run began with a rough one in PBEsol, from neutral atoms, whose mismatch in charge can set off a BRMIX warning there. The form and spin that it starts from were the lowest at this charge in HSE06, in a search of many sites, shapes and spins in our DFT code, on an earlier build, in which this charge is stable for some Fermi levels. That leaves out states whose carrier spreads into the host's bands. Such a search misses a lower form in about 4% of cases. r²SCAN relaxed that start, and moved the light atom (N#1) by ±0.02 Å along three axes. The other force constants began as the perfect supercell's in r²SCAN, with guessed springs for new bonds. Those that a local mode needs were then calculated, by further moves along it, until at least 95% of it lay along calculated moves. That analysis is by our own code. To compare methods, the screened hybrid HSE06 and the GGAs PBEsol and RPBE were each set to relax the defect in that cell, and to move one light atom there along its stiffest axis. All keep that one lattice. Each method's own would change its values. There is no dispersion term, spin–orbit coupling, temperature or zero-point expansion of the lattice.", "lab_check": "For modes of heavier atoms, r²SCAN passed a check against 45 measured lines in semiconductors, with none in an oxide. It found no mode for one. Its harmonic values of the rest were 2.0% off on average and 9% at worst, and its changes between defects in one host were 8% off, with the right sign in 269 of the 270 that were over 3%. HSE06 was about 2% off, and PBEsol and RPBE 3 to 4% too low. Over both H and heavier atoms, 45 isotope shifts were 4.6% off. Most of the measured lines were read in abstracts, reviews and tables, and no mode in a gap of the host's bands was among them.", "known_error": "In 95 defects in oxides, nitrides and other crystals with wide gaps, a cell of about twice this size changed local modes by 0.5% on average and 2.6% at most, but for one that relaxed otherwise. A 2×2×2 k-mesh changed those of about 120 defects by 0.2% on average and 3% at most. Harder PAW files at 950 eV changed 115 defects' modes by 0.5% on average and 7% at most. Moving every atom changed three defects' by at most 0.2%. A mode near a band's edge can count as local in one cell and not in another, and one can be missed if it's weakly localised, above all in a gap, or if it lies mostly on a displaced neighbour. Under 1,000 cm⁻¹ HSE06's values, which come from its forces, are now and then rough. ", "definitions": "A local mode here lies outside the perfect crystal's phonon bands (over 1% above their top, or in a gap and 2.5% clear of them), and has at least 30% of its kinetic energy on the light atoms and their neighbours. The defect's other atoms may have modes of their own, which are given apart, and only where they were calculated and lie over 2% above the bands. The point group is that of the atoms within about 3 Å of the defect, to 0.05 Å. Modes that it makes degenerate are given as one, at their mean, since the cell's shape and its k-points can split them, and can lower the point group too. Wavenumbers are harmonic unless they're called anharmonic, and are for each element's commonest isotope. Whether a mode shows in infrared absorption or Raman scattering isn't calculated. A light atom's force constants and own wavenumbers are with every other atom held, along its three principal axes, and aren't lines of a spectrum. Its quartiles are those of the wavenumbers among which its kinetic energy along that axis is shared once all atoms move. Inside the host's bands these are rough, since they rest mostly on the perfect crystal's force constants, and are no sharp lines. A small v is a vacancy.", "structure_in_r²SCAN": {"shape": "One N lies 0.34 Å from a 4-fold site of C, with 2 C at 1.41 Å and 1 Al at 1.70 Å. One Al lies on a 4-fold site of C, with 1 N at 1.70 Å and 3 C at 1.77 to 1.79 Å. Those two atoms are 1.70 Å apart.", "point_group": "Cs", "atoms_Å": {"N#1": "0.000 0.000 0.000", "C#2": "-0.888 -0.872 -0.655", "C#3": "0.883 0.896 -0.647", "Al#4": "-0.828 0.850 1.215", "C#5": "1.017 -1.001 1.391"}, "largest_force_left_eV/Å": 0.005}, "electrons_in_r²SCAN": {"net_spin_μB": 1, "moments_in_the_atoms'_spheres_μB": {"N#1": 0.21, "C#5": 0.42}, "least_gap_within_one_spin_at_the_k_point_eV": 2.32, "energies_of_other_net_spins_above_it_unrelaxed_eV": {"3 μB": 4.73}}, "top_of_the_host's_phonon_bands_in_r²SCAN": "1349 cm⁻¹, from the force constants of a perfect cell of 216 sites.", "local_modes": "In r²SCAN none was found about N#1, whose motion is shared among the host's own modes, or only weakly localised.", "light_atoms_in_r²SCAN": [{"atom": "N#1", "neighbours_Å": {"C#2": 1.407, "C#3": 1.415, "Al#4": 1.698}, "principal_axes": [{"axis": "0.21 -0.46 -0.87", "force_constant_eV/Å²": 57.5, "own_wavenumber_cm⁻¹": 1057, "quartiles_cm⁻¹": [810, 1140, 1280]}, {"axis": "0.77 0.62 -0.14", "force_constant_eV/Å²": 51.6, "own_wavenumber_cm⁻¹": 1001, "quartiles_cm⁻¹": [580, 1030, 1300]}, {"axis": "0.60 -0.64 0.48", "force_constant_eV/Å²": 23.0, "own_wavenumber_cm⁻¹": 669, "quartiles_cm⁻¹": [450, 580, 740]}]}], "own_wavenumber_of_N#1_along_its_stiffest_axis": {"by_method_cm⁻¹": {"r²SCAN": 1057, "HSE06": 1057, "PBEsol": 1022, "RPBE": 1032}, "methods'_range_as_%_of_their_mean": 3.4}, "bonds_by_method_Å": {"mean from N#1 to C#2 and C#3": {"r²SCAN": 1.411, "HSE06": 1.41, "PBEsol": 1.412, "RPBE": 1.415}}, "host_crystal": {"primitive_cell_Å": ["0.0000 1.7799 -1.7799", "-1.7799 -1.7799 0.0000", "0.0000 1.7799 1.7799"], "supercell_matrices": {"96 sites": [[2, 4, 4], [0, 4, 1], [-2, 0, 3]]}}, "run_times": ["r²SCAN relaxation, force constants and local modes, in VASP, in the small cell (96 atoms): 1,199 s on 16 vCPUs (AMD EPYC).", "HSE06 relaxation and displacements, in VASP, in the small cell (96 atoms): 696 s on 32 vCPUs (AMD EPYC).", "PBEsol relaxation and displacements, in VASP, in the small cell (96 atoms): 357 s on 16 vCPUs (AMD EPYC).", "RPBE relaxation and displacements, in VASP, in the small cell (96 atoms): 359 s on 16 vCPUs (AMD EPYC).", "r²SCAN single point at another spin, in VASP, in the small cell (96 atoms): 115 s on 16 vCPUs (Intel Xeon)."]}